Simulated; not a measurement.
{"formula": "RaIrF6", "space_group": "R-3m", "property": "effective masses", "method": {"name": "r²SCAN without spin–orbit coupling or phonons, as the bare bands' conductivity masses, averaged over each edge's carriers at 300 K", "program": "The DFT code and BoltzTraP2 26.3.1"}, "notes": ["A carrier's mass is the harmonic mean over directions.", "The distance to the next band is the least at one k-point, among the states within 0.1 eV of the edge.", "The masses are averaged over magnetic domains.", "A density-of-states mass is that of one band with both spins which would hold as many carriers.", "Spin–orbit coupling on its heavy atoms can change the masses markedly.", "The moments are held in their order, which a real crystal may have lost at 300 K. Another order, even of nearly the same energy, can halve or double a heavy mass.", "Coordinates of k are in the reciprocal axes of the conventional cell.", "The remaining notes are on the crystal's structure and ground state.", "Nearly all the compounds of Ra from which the hull is built are copies of like elements' compounds, so a missing competing phase is likelier than usual.", "The magnetic orders were compared without spin–orbit coupling, which is strong on Ir, and can change which is lowest.", "r²SCAN can choose the wrong magnetic order, or give one to a crystal that really has none."], "caution": "Some of these results are doubtful; see the notes after them.", "values": {"electron_mass_mₑ": 35, "electron_masses_by_direction_mₑ": {"in the ab plane": 41, "along c": 26}, "electron_density_of_states_mass_mₑ": 9.2, "effective_density_of_conduction_states_at_300_K_per_cm3": 7e+20, "conduction_bottom_at": "zone-boundary point k = (0.5, 0.5, 0)", "distance_to_the_next_conduction_band_of_its_spin_eV": 2.76, "distance_to_the_conduction_bottom_of_the_other_spin_eV": 2.52, "hole_mass_mₑ": 14, "hole_masses_by_direction_mₑ": {"in the ab plane": 14, "along c": 15}, "hole_density_of_states_mass_mₑ": 8.5, "effective_density_of_valence_states_at_300_K_per_cm3": 6.2e+20, "valence_top_at": "zone-boundary point k = (0.5, 0.5, 0)", "distance_to_the_next_valence_band_of_its_spin_eV": 0.0, "distance_to_the_valence_top_of_the_other_spin_eV": 0.26}, "structure": {"cell": {"a": 7.623, "c": 7.422}, "sites": [["Ra", "3a", 0, 0, 0], ["Ir", "3b", 0, 0, 0.5], ["F", "18h", 0.1162, 0.8838, 0.6613]], "relaxed_in": "r²SCAN", "starting_structure": "a guess, made by putting other elements into another crystal's structure, with its cell estimated from like compounds, by learned potentials and a fit to DFT's volumes"}, "ground_state": {"method": "r²SCAN", "program": "dft", "energy_above_hull_meV_per_atom": 0, "magnetic_order": "ferromagnetic", "kind_of_order_is_decided_in_this_method": false}, "notes_on_the_results": {"notes": ["The gap of these bands, 0.53 eV, is well under HSE06's, 2.14, so their edges may be other states than the real ones, or have other shapes.", "The remaining notes are on the crystal's structure and ground state.", "The magnetic order is undecided, since the lowest states are too close to rank with confidence.", "A distortion to a lower symmetry strains the crystal by up to 2.4% and shifts atoms by up to 0.02 Å, which is averaged out in the structure that is given.", "Without a U, the gap in r²SCAN of a compound with moments on an open d shell can be several times too narrow."], "on_the_method": {"known_error": "We have no test on magnets or on bands as narrow as its electrons' and holes', whose masses depend strongly on the functional, and whose real carriers often hop as small polarons."}}, "run_times": {"this_property": ["r²SCAN single point with band energies, 4 runs (8 atoms, 336 k-points, spin-polarised): from 20 s (bands at 214 k-points) to 47 s (bands at 320 k-points) on 16 vCPUs, summing to 2.7 min.", "BoltzTraP2, band interpolation and Boltzmann transport (8 atoms, 5 bands, 319 irreducible k-points): 8 s on 4 vCPUs (AMD EPYC).", "Together these used 43 vCPU-minutes."]}}